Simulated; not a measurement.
{"series": "The size of Mo on a site of Al in crystals with a gap, at the charge 0", "what_changes": "the host", "about": "These values are gathered from the members' own records, and the series may have further members that aren't given here. A pair of members is compared in the methods that have both. The methods disagree on it if two put it in opposite orders, each by more than any stated margin, and it's otherwise too close to tell if one is within that margin. Signs are counted likewise. A percentage is null where the mean size is within the margin. Agreement between methods doesn't show that they're right.", "quantities": [{"quantity": "the relaxation volume, in Å³", "methods_and_checks": ["Plane-wave PAW DFT, from supercells' stresses, with each method on its own lattice. Against measurements, and as a share of their mean size, HSE06 missed the volumes of 12 dopants in Si, Ge, GaAs and diamond by 20% on average, the pressure shifts of 16 levels in Si, Ge, GaAs and InP by 19%, and the traceless dipoles of 6 defects in Si and diamond by 26%, with every clear sign right. Most of those levels' shifts are largely the band's own. No other host was checked, and so no oxide or nitride."], "members": [{"member": "wurtzite AlN", "HSE06": 5.4, "DD-r²SCAN": 5.8, "r²SCAN": 5.6}, {"member": "α-Al2O3", "HSE06": 9.1, "DD-r²SCAN": 9.3, "r²SCAN": 9.3}], "agreement": {"margin": 0.7, "all methods": {"on_each_member's_sign": {"agree": 2, "disagree": 0}, "on_each_pair's_order": {"agree": 1, "disagree": 0}}, "DD-r²SCAN against HSE06": {"on_each_member's_sign": {"agree": 2, "disagree": 0}, "on_each_pair's_order": {"agree": 1, "disagree": 0}, "mean_difference": 0.3, "mean_absolute_difference_as_percent_of_the_mean_size": 4.1, "mean_absolute_difference_in_changes_between_members_as_percent_of_their_mean_size": 5.4}, "r²SCAN against HSE06": {"on_each_member's_sign": {"agree": 2, "disagree": 0}, "on_each_pair's_order": {"agree": 1, "disagree": 0}, "mean_difference": 0.2, "mean_absolute_difference_as_percent_of_the_mean_size": 2.8, "mean_absolute_difference_in_changes_between_members_as_percent_of_their_mean_size": 0.0}}}]}